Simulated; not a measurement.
{"formula": "Y10In3As3", "space_group": "P-62m", "property": "orbital make-up of the electronic states", "method": {"name": "r²SCAN, with Löwdin's projections of the states", "program": "our DFT code", "known_error": "In our tests on 61 crystals, our DFT code and VASP agreed within 0.05 eV on a centre and 1 point on a share nine times in ten, but another choice of orbitals often changes a share by 10 to 60% of itself, and typically moves a centre by 0.1 eV, or by 0.3 for an early metal's d and 0.7 for a metal's p."}, "notes": ["Our DFT code projects the states on free atoms' orbitals, made orthogonal by Löwdin's method, and our own script averages over energy, so counts and shares are approximate.", "A shell's centre is the mean energy of the middle 80% of its filled states, over all its element's atoms, and its marks are the means around their 10% and 90% points. Its count includes its share of the bonds, so a formally empty shell has one too.", "Energies are from the Fermi level, and states are counted down to −17 eV. A shell may have gaps between its marks, so its centre is a mean and needn't be a level. Weight in a distant band can pull a mark far out, and the centre too.", "Densities of states are of both spins, and are converged to about 5%, except beside narrow peaks and in dips. Those at the Fermi level are averaged over about 0.1 eV, so beside a steep edge they take in its tail.", "The rest of the states lies in shells that aren't named, such as most elements' outer s, or in no orbital, as between the atoms. Most metals' empty p shells aren't projected on, so their neighbours' counts and shares take in part of that weight.", "The d shell of Y is wide enough to take in part of the neighbours' states, so its weight in the filled states and at the Fermi level can be too high.", "These states are calculated without spin–orbit coupling, which would split In 5p."], "caution": "The crystal's structure or ground state is in some doubt; see the notes after the results.", "values": {"filled_shells": {"Y 4d": {"electrons_per_atom": 2.0, "centre_eV": -1.7, "lower_mark_eV": -5.6, "upper_mark_eV": -0.3}, "In 5s": {"electrons_per_atom": 1.2, "centre_eV": -5.68, "lower_mark_eV": -6.3, "upper_mark_eV": -3.5}, "In 5p": {"electrons_per_atom": 2.6, "centre_eV": -1.42, "lower_mark_eV": -3.6, "upper_mark_eV": -0.4}, "As 4s": {"electrons_per_atom": 1.6, "centre_eV": -11.17, "lower_mark_eV": -11.4, "upper_mark_eV": -10.0}, "As 4p": {"electrons_per_atom": 3.9, "centre_eV": -3.23, "lower_mark_eV": -4.2, "upper_mark_eV": -1.8}}, "states_at_the_fermi_level_per_eV_per_atom": 0.35, "mean_states_per_eV_per_atom_in_ranges_from_the_fermi_level": {"−1.5 to 0 eV": 0.79, "−0.3 to 0 eV": 0.51, "0 to 0.3 eV": 0.42, "0 to 1.5 eV": 0.77}, "shares_at_the_fermi_level_percent": {"Y 4d": 80, "In 5p": 10, "As 4p": 2, "the rest": 6}, "states_at_the_fermi_level_per_eV_per_atom_of_its_element": {"Y 4d": 0.45, "In 5s": 0.008, "In 5p": 0.19, "As 4s": 0.005, "As 4p": 0.04}}, "structure": {"cell": {"a": 8.71, "c": 6.512}, "sites": [["Y", "3f", 0.2388, 0, 0], ["Y", "3g", 0.7575, 0, 0.5], ["Y", "4h", "1/3", "2/3", 0.2547], ["In", "3f", 0.6028, 0, 0], ["As", "3g", 0.3877, 0, 0.5]], "relaxed_in": "r²SCAN", "starting_structure": "a guess, made by putting other elements into a known structure and scaling its cell"}, "ground_state": {"method": "r²SCAN", "program": "our DFT code", "energy_above_hull_meV_per_atom": 71, "magnetic_order": "ferromagnetic", "kind_of_order_is_decided_in_this_method": false}, "notes_on_the_results": {"notes": ["Within 1.5 eV of the Fermi level the density of states, per eV and atom and averaged over about 0.1 eV, is highest (1.25) at −1.05 eV. It stays above half of that from −1.28 to −0.88 eV. Within 1.5 eV of the Fermi level it is lowest (0.35) at +0.05 eV.", "The remaining notes are on the crystal's structure and ground state.", "The magnetic order is undecided, since a rougher run with opposed spins, which are slight within the atomic spheres, ended near or below parallel spins and wasn't followed up. DFT often gives a metal weak moments that the real one lacks, so this one's may not be real."]}, "run_times": {"this_property": ["Our DFT code, r²SCAN single point with density of states (16 atoms, 150 k-points, 810-point k-mesh for the density of states, spin-polarised): 84 s on 16 vCPUs (AMD EPYC)."]}}